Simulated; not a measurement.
{"material": "P2₁/c ZrO₂(110) on I4₁/amd HfSiO₄(110)", "family": "junctions of semiconductors and insulators", "design": {"substrate": "HfSiO4", "film": "ZrO2", "fit": 1}, "method": "One abrupt interface between two stoichiometric slabs in vacuum, at 0 K, with the film strained to the substrate. Indices are on the axes of each space group's standard setting. Each crystal was relaxed beforehand in r²SCAN+rVV10 in VASP. The learned potential PET-MAD ranked its faces and endings, and with D3 chose the arrangement, and but for magnetic metals and some other magnets set the film's thinning and inner displacements and each slab's far face, which DFT holds as they are. r²SCAN+rVV10 in our DFT code (PAW, 480 eV, dipole correction) relaxed up to 6 Å on each side of the interface, and the same atoms of each slab alone, for up to three pairs of endings. The values are those of the pair with the highest work of separation less the cost of its two cuts, which is the potential's less what the bare slabs gain in DFT. Band edges are those of the unstrained bulk crystals in HSE06, plus any spin–orbit shift from r²SCAN in VASP, lined up by the atoms' potentials in each slab's middle, and followed to the interface along any field there.", "check_against_measurements": {"summary": "The valence offsets were compared with published measurements on 103 pairs, whatever face was measured, and the conduction offsets on 40, many of them derived from measured gaps. They were 0.91 and 0.93 eV off (root mean square). Half of the valence offsets were within 0.38 eV, but 19 missed by over 1 eV, and the worst by 3.9 eV. Sorted afterwards, those with a face that is said to be made neutral by a partly filled plane, or with a warning of a field, did no better than predicting no change, and those with a gap of over 6 eV were about 1.2 eV off. The work and the dipole are unchecked. About a fifth of the library was added after this comparison: most of its magnets, ordered alloys and semimetals, every crystal of over 24 atoms, and those with Pr, Nd or a noble gas.", "properties": {"valence offset": {"bar": "missed, with a mean error in a change of 0.92 eV, against a bar of 0.35 and 1.76 for predicting no change", "least_change_taken_as_resolved": "0.95 eV"}, "conduction offset": {"bar": "missed, with a mean error in a change of 0.70 eV, against a bar of 0.35 and 1.42 for predicting no change", "least_change_taken_as_resolved": "0.95 eV"}}}, "warnings": ["Nothing tests how far the two crystals would react in time, or whether this interface could be grown. Other faces, endings or oxygen contents can give very different values."], "caution": "Some of these results are doubtful; see the notes after them.", "substrate": {"formula": "HfSiO4", "space_group": "I4_1/amd", "lattice_lengths_A": [6.557, 6.557, 5.963], "face": "(110)", "cells_in_the_ending": 1, "outer_planes_before_relaxing": "O₂, HfSi at 0.9 Å, O₂ at 1.7 Å, O₂ at 2.3 Å", "on_the_relaxed_bare_face": "each element's outermost atom lies at a depth of 0.0 Å for O, 0.8 Å for Si and 1.0 Å for Hf", "hse06_gap_eV": 7.29, "r2scan_rvv10_gap_without_spin_orbit_coupling_eV": 6.06, "spin_orbit_coupling_included": true, "bare_ionisation_energy_eV": 9.47, "bare_electron_affinity_eV": 2.18}, "film": {"formula": "ZrO2", "space_group": "P2_1/c", "lattice_lengths_A": [5.141, 5.22, 5.318], "face": "(110)", "cells_in_the_ending": 1, "outer_planes_before_relaxing": "ZrO₃, Zr at 0.5 Å, O at 0.8 Å, O at 1.5 Å", "on_the_relaxed_bare_face": "each element's outermost atom lies at a depth of 0.0 Å for O and 0.4 Å for Zr", "note": "The lattice lengths are the unstrained crystal's, and the bare levels the strained film's.", "hse06_gap_eV": 5.2, "r2scan_rvv10_gap_without_spin_orbit_coupling_eV": 4.13, "spin_orbit_coupling_included": true, "bare_ionisation_energy_eV": 6.93, "bare_electron_affinity_eV": 1.73}, "fit": "2 cells of ZrO₂(110) on 3 of HfSiO₄(110), with [001] along [1-1-1], in 82.9 Å² and 264 atoms; the film is strained by +4.8% and +2.2% in the plane and −2.4% along its normal", "values": {"valence_offset_eV": 0.92, "conduction_offset_eV": -1.17, "work_of_separation_J_per_m2": 1.27, "shortest_distance_across_A": 1.98, "interface_dipole_eV": -1.61, "alignment": "straddling (type I), with the lower conduction edge in ZrO₂ and the higher valence edge in ZrO₂"}, "standard_errors": {}, "definitions": {"valence_offset_eV": "The film's valence edge less the substrate's.", "conduction_offset_eV": "The film's conduction edge less the substrate's.", "work_of_separation_J_per_m2": "The energy to part the interface into two relaxed slabs, with the film still strained.", "shortest_distance_across_A": "The shortest distance between an atom of the substrate and one of the film.", "interface_dipole_eV": "How far joining raises the film's levels against the substrate's, from where a common vacuum level puts them."}, "search": ["the learned potential PET-MAD, with D3's dispersion, relaxed 32 placings, and has a work of separation of 1.29 J/m² for this one", "HfSiO₄ ends, before relaxing and in one cell of its face, in O₂, HfSi at 0.9 Å, O₂ at 1.7 Å, O₂ at 2.3 Å", "ZrO₂ ends, before relaxing and in one cell of its face, in ZrO₃, Zr at 0.5 Å, O at 0.8 Å, O at 1.5 Å"], "other_endings": [], "bonding": "shortest distance across 1.98 Å (O–Hf, the film's atom first); contacts within 1.17 times their covalent radii and 0.7 Å of both atoms' shortest: O–Hf 3.6 per nm² at 1.98–2.18 Å, Zr–O 6.0 per nm² at 2.06–2.41 Å", "structure": {"cell_A": [[5.512, 0.0, 0.0], [-1.35, 15.046, 0.0], [0.0, 0.0, 50.4]], "symbols": "O O Hf Si O O O O Hf Si O O O O Hf Si O O O O Hf Si O O O O Hf Si O O O O Hf Si O O O O Hf Si O O O O Hf Si O O O O Hf Si O O O O Hf Si O O O O Hf Si O O O O Hf Si O O O O Hf Si O O O O Hf Si O O O O Hf Si O O O O Hf Si O O O O Hf Si O O O O Hf Si O O O O Hf Si O O O O Hf Si O O O O Hf Si O O O O Hf Si O O O O Hf Si O O O O Hf Si O O O O O Zr Zr O O Zr Zr O O O O O O Zr Zr O O Zr Zr O O O O O O Zr Zr O O Zr Zr O O O O O O Zr Zr O O Zr Zr O O O O O O Zr Zr O O Zr Zr O O O O O O Zr Zr O O Zr Zr O O O O O O Zr Zr O O Zr Zr O O O O O O Zr Zr O O Zr Zr O O O O O O Zr Zr O O Zr Zr O O O O O O Zr Zr O O Zr Zr O O O", "substrate_atoms": 144, "positions_from_the_learned_potential_A": [[4.17, 1.08, 7.33], [4.59, 3.93, 7.31], [1.4, 15.04, 8.37], [4.37, 2.51, 8.11], [3.02, 2.21, 9.06], [0.19, 2.81, 9.08], [1.32, 0.43, 9.76], [1.9, 4.59, 9.77], [1.61, 2.51, 10.58], [5.51, 0.0, 10.61], [5.38, 1.36, 11.47], [3.36, 3.65, 11.46], [0.61, 3.65, 12.06], [2.62, 1.36, 12.05], [4.37, 2.51, 12.92], [2.76, -0.0, 12.92], [4.68, 4.57, 13.78], [4.06, 0.44, 13.78], [2.92, 2.95, 14.38], [0.31, 2.07, 14.38], [5.51, -0.0, 15.24], [1.61, 2.51, 15.24], [1.47, 3.88, 16.1], [1.75, 1.14, 16.1], [4.51, 1.14, 16.7], [4.23, 3.88, 16.7], [2.76, -0.0, 17.56], [4.37, 2.51, 17.56], [3.06, 2.07, 18.41], [0.16, 2.95, 18.41], [1.3, 0.44, 19.02], [1.92, 4.57, 19.02], [1.61, 2.51, 19.87], [5.51, -0.0, 19.87], [5.35, 1.35, 20.75], [3.35, 3.64, 20.72], [0.6, 3.64, 21.33], [2.6, 1.34, 21.37], [4.32, 2.52, 22.18], [1.36, 15.04, 22.26], [4.66, 4.57, 23.02], [3.96, 0.45, 23.19], [2.86, 2.98, 23.67], [0.19, 2.15, 23.63], [5.4, 0.02, 24.54], [1.47, 2.69, 24.49], [1.35, 4.13, 25.22], [1.57, 1.32, 25.35], [1.88, 6.09, 7.33], [2.3, 8.94, 7.31], [0.47, 5.01, 8.37], [2.08, 7.52, 8.11], [0.73, 7.23, 9.06], [3.42, 7.83, 9.08], [4.54, 5.44, 9.76], [-0.39, 9.61, 9.77], [4.84, 7.52, 10.58], [3.22, 5.02, 10.61], [3.09, 6.38, 11.47], [1.07, 8.67, 11.46], [3.83, 8.67, 12.06], [0.33, 6.38, 12.05], [2.08, 7.52, 12.92], [0.47, 5.02, 12.92], [2.39, 9.59, 13.78], [1.77, 5.46, 13.78], [0.63, 7.96, 14.38], [3.53, 7.08, 14.38], [3.22, 5.02, 15.24], [4.84, 7.52, 15.24], [4.7, 8.89, 16.1], [-0.54, 6.15, 16.1], [2.22, 6.15, 16.7], [1.94, 8.89, 16.7], [0.47, 5.02, 17.56], [2.08, 7.52, 17.56], [0.78, 7.08, 18.41], [3.38, 7.96, 18.41], [4.53, 5.46, 19.02], [-0.37, 9.59, 19.02], [4.84, 7.52, 19.87], [3.22, 5.02, 19.87], [3.09, 6.38, 20.72], [1.1, 8.64, 20.69], [3.91, 8.65, 21.38], [0.32, 6.37, 21.33], [2.09, 7.52, 22.17], [0.48, 5.02, 22.19], [2.32, 9.6, 22.92], [1.79, 5.46, 23.01], [0.67, 7.93, 23.62], [3.48, 7.1, 23.71], [3.26, 4.93, 24.51], [-0.64, 7.47, 24.46], [-0.63, 8.82, 25.34], [-0.54, 6.06, 25.25], [-0.41, 11.11, 7.33], [0.01, 13.96, 7.31], [3.69, 10.03, 8.37], [-0.21, 12.54, 8.11], [3.96, 12.24, 9.06], [1.13, 12.84, 9.08], [2.25, 10.46, 9.76], [2.84, 14.62, 9.77], [2.55, 12.54, 10.58], [0.94, 10.03, 10.61], [0.81, 11.39, 11.47], [-1.21, 13.68, 11.46], [1.54, 13.68, 12.06], [3.56, 11.39, 12.05], [-0.21, 12.54, 12.92], [3.69, 10.03, 12.92], [0.1, 14.6, 13.78], [-0.51, 10.47, 13.78], [3.85, 12.98, 14.38], [1.25, 12.1, 14.38], [0.94, 10.03, 15.24], [2.55, 12.54, 15.24], [2.41, 13.91, 16.1], [2.69, 11.17, 16.1], [-0.07, 11.17, 16.7], [-0.35, 13.91, 16.7], [3.69, 10.03, 17.56], [-0.21, 12.54, 17.56], [4.0, 12.1, 18.41], [1.1, 12.98, 18.41], [2.24, 10.47, 19.02], [2.86, 14.6, 19.02], [2.55, 12.54, 19.87], [0.94, 10.03, 19.87], [0.82, 11.39, 20.76], [-1.2, 13.68, 20.74], [1.55, 13.66, 21.42], [3.61, 11.39, 21.32], [-0.2, 12.55, 22.24], [3.71, 10.04, 22.21], [0.06, 14.61, 23.12], [-0.5, 10.52, 23.11], [3.73, 13.01, 23.54], [1.17, 12.21, 24.03], [0.98, 10.05, 24.54], [2.74, 12.28, 24.64], [3.29, 13.24, 25.86], [2.84, 10.75, 25.06], [2.13, 1.24, 43.09], [5.11, 1.32, 43.0], [2.48, 4.28, 42.96], [-0.63, 14.63, 42.7], [0.91, 3.01, 42.59], [-0.82, 12.5, 42.77], [3.18, 14.32, 41.64], [3.53, 1.15, 41.54], [2.97, 12.22, 41.44], [0.51, 14.7, 41.15], [4.83, 2.96, 41.09], [2.06, 2.77, 40.93], [1.81, 12.63, 39.65], [-0.92, 12.68, 39.52], [3.47, 0.72, 39.45], [0.85, 3.33, 39.29], [0.36, 14.41, 39.12], [0.74, 1.22, 38.95], [4.62, 3.07, 38.13], [3.03, 12.47, 37.9], [4.52, 1.0, 37.73], [1.91, 3.63, 37.63], [-1.18, 14.21, 37.52], [1.59, 14.22, 37.43], [3.23, 1.47, 36.09], [0.49, 1.48, 36.01], [2.92, 12.06, 35.89], [0.3, 14.69, 35.79], [1.79, 3.22, 35.62], [0.2, 12.62, 35.39], [4.04, 14.46, 34.58], [4.48, 1.29, 34.35], [3.94, 12.39, 34.18], [1.33, 15.02, 34.08], [0.27, 3.04, 33.97], [3.04, 3.04, 33.88], [2.65, 12.86, 32.54], [-0.09, 12.87, 32.45], [4.36, 0.88, 32.34], [1.75, 3.51, 32.24], [1.21, 14.62, 32.07], [1.65, 1.44, 31.84], [0.02, 3.28, 31.01], [3.92, 12.76, 30.81], [-0.07, 1.16, 30.74], [2.8, 3.8, 30.43], [-0.37, 14.44, 30.64], [2.39, 14.44, 30.35], [5.05, 0.98, 28.79], [2.6, 1.41, 28.43], [3.78, 13.15, 28.68], [2.19, 14.56, 28.19], [2.85, 3.61, 28.35], [1.11, 12.59, 28.44], [0.36, 14.37, 26.93], [0.86, 1.22, 27.33], [-0.53, 12.49, 27.21], [4.64, 0.6, 26.29], [0.96, 3.21, 27.58], [3.81, 4.08, 26.36], [1.45, 8.76, 43.09], [4.43, 8.84, 43.0], [1.81, 11.81, 42.96], [0.05, 7.11, 42.7], [0.23, 10.54, 42.59], [-0.15, 4.97, 42.77], [3.85, 6.8, 41.64], [2.85, 8.67, 41.54], [3.64, 4.7, 41.44], [1.18, 7.18, 41.15], [4.16, 10.48, 41.09], [1.39, 10.3, 40.93], [2.49, 5.11, 39.65], [-0.24, 5.16, 39.52], [2.79, 8.24, 39.45], [0.17, 10.86, 39.29], [1.03, 6.89, 39.12], [0.07, 8.74, 38.95], [3.95, 10.6, 38.13], [3.71, 4.94, 37.9], [3.84, 8.52, 37.73], [1.23, 11.15, 37.63], [-0.5, 6.69, 37.52], [2.27, 6.7, 37.43], [2.56, 8.99, 36.09], [-0.18, 9.0, 36.01], [3.59, 4.54, 35.89], [0.98, 7.17, 35.79], [1.12, 10.75, 35.62], [0.88, 5.09, 35.39], [4.72, 6.94, 34.58], [3.8, 8.81, 34.35], [4.62, 4.87, 34.18], [2.0, 7.5, 34.08], [-0.41, 10.56, 33.97], [2.36, 10.57, 33.88], [3.33, 5.34, 32.54], [0.59, 5.35, 32.45], [3.69, 8.41, 32.34], [1.08, 11.04, 32.24], [1.89, 7.09, 32.07], [0.97, 8.96, 31.84], [-0.61, 10.87, 30.92], [4.57, 5.16, 30.79], [4.72, 8.71, 30.66], [2.23, 11.32, 30.54], [0.35, 6.91, 30.45], [3.1, 6.79, 30.37], [3.3, 9.05, 29.22], [0.58, 9.22, 28.89], [4.56, 4.76, 28.78], [1.86, 7.4, 28.64], [1.96, 10.76, 28.6], [1.93, 5.44, 28.05], [0.02, 7.11, 27.6], [4.53, 9.0, 27.36], [0.09, 5.08, 27.03], [2.76, 8.05, 26.98], [0.54, 10.71, 26.57], [3.66, 10.89, 27.54]], "relaxed_positions_A": [[4.17, 1.08, 7.33], [4.59, 3.93, 7.31], [1.4, 15.04, 8.37], [4.37, 2.51, 8.11], [3.02, 2.21, 9.06], [0.19, 2.81, 9.08], [1.32, 0.43, 9.76], [1.9, 4.59, 9.77], [1.61, 2.51, 10.58], [5.51, 0.0, 10.61], [5.38, 1.36, 11.47], [3.36, 3.65, 11.46], [0.61, 3.65, 12.06], [2.62, 1.36, 12.05], [4.37, 2.51, 12.92], [2.76, 0.0, 12.92], [4.68, 4.57, 13.78], [4.06, 0.44, 13.78], [2.92, 2.95, 14.38], [0.31, 2.07, 14.38], [5.51, 0.0, 15.24], [1.61, 2.51, 15.24], [1.47, 3.88, 16.1], [1.75, 1.14, 16.1], [4.51, 1.14, 16.7], [4.23, 3.88, 16.7], [2.76, 0.0, 17.56], [4.37, 2.51, 17.56], [3.06, 2.07, 18.41], [0.16, 2.95, 18.41], [1.3, 0.44, 19.02], [1.92, 4.57, 19.02], [1.61, 2.51, 19.87], [5.51, 0.0, 19.87], [5.35, 1.36, 20.75], [3.35, 3.64, 20.72], [0.6, 3.65, 21.32], [2.6, 1.35, 21.37], [4.33, 2.52, 22.18], [1.37, 15.04, 22.25], [4.66, 4.57, 23.02], [3.97, 0.46, 23.18], [2.87, 2.98, 23.67], [0.21, 2.15, 23.62], [5.4, 0.02, 24.54], [1.48, 2.68, 24.49], [1.35, 4.13, 25.22], [1.57, 1.32, 25.36], [1.88, 6.09, 7.33], [2.3, 8.94, 7.31], [0.47, 5.01, 8.37], [2.08, 7.52, 8.11], [0.73, 7.23, 9.06], [3.42, 7.83, 9.08], [4.54, 5.44, 9.76], [-0.39, 9.61, 9.77], [4.84, 7.52, 10.58], [3.22, 5.02, 10.61], [3.09, 6.38, 11.47], [1.07, 8.67, 11.46], [3.83, 8.67, 12.06], [0.33, 6.38, 12.05], [2.08, 7.52, 12.92], [0.47, 5.02, 12.92], [2.39, 9.59, 13.78], [1.77, 5.46, 13.78], [0.63, 7.96, 14.38], [3.53, 7.08, 14.38], [3.22, 5.02, 15.24], [4.84, 7.52, 15.24], [4.7, 8.89, 16.1], [-0.54, 6.15, 16.1], [2.22, 6.15, 16.7], [1.94, 8.89, 16.7], [0.47, 5.02, 17.56], [2.08, 7.52, 17.56], [0.78, 7.08, 18.41], [3.38, 7.96, 18.41], [4.53, 5.46, 19.02], [-0.37, 9.59, 19.02], [4.84, 7.52, 19.87], [3.22, 5.02, 19.87], [3.09, 6.39, 20.72], [1.1, 8.64, 20.69], [3.92, 8.65, 21.38], [0.32, 6.38, 21.33], [2.09, 7.53, 22.17], [0.48, 5.02, 22.18], [2.32, 9.6, 22.91], [1.8, 5.47, 23.01], [0.67, 7.93, 23.62], [3.48, 7.11, 23.71], [3.26, 4.94, 24.51], [-0.64, 7.47, 24.46], [-0.63, 8.82, 25.34], [-0.54, 6.06, 25.25], [-0.41, 11.11, 7.33], [0.01, 13.96, 7.31], [3.69, 10.03, 8.37], [-0.21, 12.54, 8.11], [3.96, 12.24, 9.06], [1.13, 12.84, 9.08], [2.25, 10.46, 9.76], [2.84, 14.62, 9.77], [2.55, 12.54, 10.58], [0.94, 10.03, 10.61], [0.81, 11.39, 11.47], [-1.21, 13.68, 11.46], [1.54, 13.68, 12.06], [3.56, 11.39, 12.05], [-0.21, 12.54, 12.92], [3.69, 10.03, 12.92], [0.1, 14.6, 13.78], [-0.51, 10.47, 13.78], [3.85, 12.98, 14.38], [1.25, 12.1, 14.38], [0.94, 10.03, 15.24], [2.55, 12.54, 15.24], [2.41, 13.91, 16.1], [2.69, 11.17, 16.1], [-0.07, 11.17, 16.7], [-0.35, 13.91, 16.7], [3.69, 10.03, 17.56], [-0.21, 12.54, 17.56], [4.0, 12.1, 18.41], [1.1, 12.98, 18.41], [2.24, 10.47, 19.02], [2.86, 14.6, 19.02], [2.55, 12.54, 19.87], [0.94, 10.03, 19.87], [0.82, 11.39, 20.76], [-1.19, 13.68, 20.73], [1.55, 13.67, 21.41], [3.6, 11.38, 21.31], [-0.2, 12.56, 22.23], [3.71, 10.04, 22.2], [0.07, 14.6, 23.12], [-0.51, 10.53, 23.1], [3.72, 13.01, 23.51], [1.17, 12.22, 24.02], [0.98, 10.06, 24.53], [2.75, 12.28, 24.62], [3.34, 13.23, 25.83], [2.83, 10.75, 25.05], [2.11, 1.25, 43.1], [5.1, 1.33, 43.01], [2.47, 4.3, 42.96], [-0.64, 14.65, 42.71], [0.9, 3.03, 42.6], [-0.83, 12.51, 42.78], [3.17, 14.34, 41.65], [3.52, 1.16, 41.55], [2.96, 12.23, 41.44], [0.5, 14.71, 41.16], [4.82, 2.97, 41.1], [2.05, 2.79, 40.93], [1.8, 12.65, 39.66], [-0.93, 12.69, 39.52], [3.46, 0.73, 39.46], [0.83, 3.35, 39.3], [0.35, 14.42, 39.13], [0.73, 1.23, 38.96], [4.61, 3.09, 38.14], [3.02, 12.48, 37.91], [4.51, 1.02, 37.74], [1.9, 3.65, 37.64], [-1.19, 14.23, 37.52], [1.58, 14.23, 37.44], [3.22, 1.48, 36.1], [0.48, 1.49, 36.01], [2.91, 12.07, 35.9], [0.29, 14.7, 35.8], [1.78, 3.24, 35.63], [0.19, 12.63, 35.4], [4.03, 14.48, 34.59], [4.46, 1.3, 34.36], [3.93, 12.41, 34.19], [1.32, 15.04, 34.09], [0.26, 3.05, 33.97], [3.03, 3.06, 33.89], [2.64, 12.88, 32.55], [-0.1, 12.88, 32.46], [4.35, 0.9, 32.35], [1.74, 3.53, 32.25], [1.2, 14.63, 32.08], [1.64, 1.45, 31.85], [0.0, 3.29, 31.01], [3.91, 12.77, 30.82], [-0.08, 1.18, 30.75], [2.78, 3.81, 30.44], [-0.39, 14.46, 30.64], [2.37, 14.44, 30.36], [5.01, 0.98, 28.79], [2.54, 1.4, 28.49], [3.73, 13.13, 28.7], [2.13, 14.56, 28.27], [2.84, 3.62, 28.36], [1.06, 12.58, 28.49], [0.35, 14.37, 26.97], [0.83, 1.22, 27.33], [-0.55, 12.49, 27.22], [4.64, 0.62, 26.26], [0.95, 3.2, 27.58], [3.8, 4.09, 26.36], [1.44, 8.78, 43.1], [4.42, 8.85, 43.01], [1.8, 11.82, 42.96], [0.04, 7.12, 42.71], [0.22, 10.55, 42.6], [-0.16, 4.99, 42.78], [3.84, 6.81, 41.65], [2.84, 8.68, 41.55], [3.63, 4.71, 41.44], [1.17, 7.19, 41.16], [4.15, 10.49, 41.1], [1.38, 10.31, 40.93], [2.47, 5.12, 39.66], [-0.25, 5.17, 39.52], [2.78, 8.25, 39.46], [0.16, 10.87, 39.3], [1.02, 6.9, 39.13], [0.06, 8.75, 38.96], [3.94, 10.61, 38.14], [3.69, 4.96, 37.91], [3.83, 8.54, 37.74], [1.22, 11.17, 37.64], [-0.52, 6.7, 37.52], [2.25, 6.71, 37.44], [2.55, 9.01, 36.1], [-0.2, 9.02, 36.01], [3.58, 4.55, 35.9], [0.97, 7.18, 35.8], [1.11, 10.76, 35.63], [0.86, 5.11, 35.4], [4.71, 6.96, 34.59], [3.79, 8.83, 34.36], [4.6, 4.88, 34.19], [1.99, 7.51, 34.09], [-0.42, 10.57, 33.97], [2.35, 10.58, 33.89], [3.32, 5.35, 32.55], [0.57, 5.36, 32.46], [3.68, 8.42, 32.35], [1.06, 11.05, 32.25], [1.88, 7.11, 32.08], [0.96, 8.98, 31.85], [-0.62, 10.88, 30.92], [4.55, 5.18, 30.8], [4.71, 8.74, 30.68], [2.23, 11.31, 30.55], [0.33, 6.93, 30.45], [3.07, 6.78, 30.37], [3.29, 9.04, 29.21], [0.57, 9.24, 28.9], [4.55, 4.76, 28.78], [1.85, 7.4, 28.65], [1.96, 10.77, 28.62], [1.91, 5.43, 28.07], [0.01, 7.12, 27.6], [4.51, 8.99, 27.36], [0.08, 5.07, 27.04], [2.76, 8.01, 26.97], [0.53, 10.74, 26.56], [3.64, 10.87, 27.54]], "largest_force_eV_per_A": 0.059}, "notes_on_the_results": {"warnings": ["The joined cell has rearranged, moving an atom of O in HfSiO₄ by 1.2 Å and an atom of O in ZrO₂ by 1.4 Å, and another search could end elsewhere."]}, "run_times": ["structure search with the learned potential PET-MAD and D3 (264 atoms): 932 s on 16 vCPUs (AMD EPYC).", "r²SCAN+rVV10 potentials and edges of a bulk crystal in our DFT code, 2 runs (12 atoms): 6 to 7 s each on 16 vCPUs (AMD EPYC).", "HSE06 band edges of a bulk crystal in our DFT code, 2 runs (12 atoms): 7 to 29 s each on 16 vCPUs (AMD EPYC, Intel Xeon).", "r²SCAN+rVV10 relaxation of a slab in our DFT code, 3 runs (120 to 264 atoms): 134 to 2,295 s each on 16 vCPUs (AMD EPYC).", "r²SCAN+rVV10 single point of a slab in our DFT code, 3 runs (120 to 264 atoms): 73 to 537 s each on 16 vCPUs (AMD EPYC)."]}